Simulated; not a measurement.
{"title": "Ordered monolayers of R–C≡CH (R = butyl) on bare NiAl(110)", "method": "Plane-wave PAW DFT in VASP 6.6.1, at 0 K with no vibrations. rev-vdW-DF2 relaxed the structures, and r²SCAN+rVV10, optB88-vdW and BEEF-vdW are single points on those. The three vdW-DFs use VASP's recommended PAW datasets at 500 eV, and r²SCAN+rVV10 harder ones at 600 eV. The single points have real-space projectors, a dipole correction and on a metal a finer mesh of k-points than the relaxations. Smearing is Gaussian, of 0.15 eV on a metal and otherwise 0.03, and energies are extrapolated to none. At each density, rigid molecules with extended chains were packed from random starts, the learned potential PET-MAD-S with D3 relaxed and varied the best of those, and DFT relaxed the lowest few. The free molecule is the lowest of up to four conformers, with its chain extended.", "known_errors": "This kind of calculation missed our marks against measured monolayers, each of which was compared at its measured density, or else at the one with the lowest energy per molecule. For 33 layers the change of work function was off by 0.5 to 0.6 eV (69 to 87%, by the functional), mostly too negative, which is about as poor as guessing one value. Only 8 of those were measured from a clean face, and there rev-vdW-DF2 was off by 0.4 eV (56%). The tilts of 22 were off by 23° (109%), mostly too large. The thicknesses of 13 were off by 18%, and the densities of 18 by 19%, both mostly too small. The energies are unchecked. A second, harder search of 55 random layers found a packing over 0.1 eV lower for 3 of them, by up to 0.3 eV (16%). It moved their changes of work function, which depend strongly on the packing, by about 0.14 eV (12%) on average, and by up to 1.6 eV. Finer k-points moved 16 layers' energies by at most 0.02 eV (0.3% on average). The layer is a perfect crystal with at most three molecules in its cell, on a flat face. So small a cell can space the heads unevenly, which overstates a layer's crowding. A real layer has disordered chains, domains and pinholes, and may rebuild the face, as thiolates do on Cu, Ag and Au by binding adatoms. The search started from the stated form of the head, with acidic protons free to move, so another form may be lower. No barrier to forming the layer, or to its falling apart, was calculated. The energies leave out the entropy that a gas loses on binding, and any solvent, so they don't by themselves say which density forms. ", "face": {"name": "bare NiAl(110)", "made": "The slab was cut from the bulk crystal, with 4 atomic layers. The lowest 2 are held at the bulk's places. It keeps the lattice constants of r²SCAN+rVV10, and was relaxed again in each layer's own cell."}, "molecule": {"formula": "C₆H₁₀", "smiles": "C#CCCCC", "R": "butyl"}, "equation": "R–C≡CH → RCC* + ½ H₂", "notation": "* marks what is on the face, and a negative energy is downhill from the clean face and the gas. A tilt is from the face's normal, and the thickness runs from the clean face's highest atom to each molecule's highest, both other than H, and is averaged over the cell's molecules. The change of work function is that of the vacuum level over the face, against that under the slab.", "layers": [{"molecules_per_nm²": 4.33, "area_per_molecule_Å²": 23.1, "molecules_in_the_cell": 1, "k_points": "9×9", "energy_of_the_equation_per_molecule_eV": {"rev-vdW-DF2": -1.54, "r²SCAN+rVV10": -1.76, "optB88-vdW": -1.54, "BEEF-vdW": -1.05}, "energy_per_area_in_rev-vdW-DF2_eV_per_nm²": -6.7, "change_of_work_function_eV": {"rev-vdW-DF2": -1.37, "r²SCAN+rVV10": -1.48, "optB88-vdW": -1.33, "BEEF-vdW": -1.29}, "work_function_of_the_clean_slab_eV": {"rev-vdW-DF2": 4.96, "r²SCAN+rVV10": 4.9, "optB88-vdW": 4.91, "BEEF-vdW": 4.93}, "tilt_of_each_tail_degrees": [41], "thickness_Å": 5.6, "gauche_bonds_within_the_cell's_tails": 0, "each_molecule's_bonds_to_the_face_Å": ["C–Al 1.91, C–Ni 2.02, C–Ni 2.03, C–Ni 2.15, C–Al 2.18, C–Ni 2.18"], "packings_relaxed_with_the_potential": 57, "DFT's_other_packings_above_it_eV_per_molecule": [0.15]}, {"molecules_per_nm²": 3.46, "area_per_molecule_Å²": 28.9, "molecules_in_the_cell": 2, "k_points": "4×8", "energy_of_the_equation_per_molecule_eV": {"rev-vdW-DF2": -1.45, "r²SCAN+rVV10": -1.64, "optB88-vdW": -1.42, "BEEF-vdW": -0.93}, "energy_per_area_in_rev-vdW-DF2_eV_per_nm²": -5.0, "change_of_work_function_eV": {"rev-vdW-DF2": -1.41, "r²SCAN+rVV10": -1.53, "optB88-vdW": -1.38, "BEEF-vdW": -1.34}, "work_function_of_the_clean_slab_eV": {"rev-vdW-DF2": 4.91, "r²SCAN+rVV10": 4.88, "optB88-vdW": 4.89, "BEEF-vdW": 4.91}, "tilt_of_each_tail_degrees": [45, 71], "thickness_Å": 4.9, "gauche_bonds_within_the_cell's_tails": 0, "each_molecule's_bonds_to_the_face_Å": ["C–Ni 1.84, C–Ni 2.04, C–Ni 2.12, C–Al 2.20, C–Al 2.29", "C–Ni 1.84, C–Ni 2.08, C–Ni 2.15, C–Al 2.18, C–Al 2.35"], "packings_relaxed_with_the_potential": 76, "DFT's_other_packings_above_it_eV_per_molecule": [0.02, 0.03]}], "between_the_densities": {"molecules_per_nm²_with_the_lowest_energy_per_molecule": {"rev-vdW-DF2": 4.33, "r²SCAN+rVV10": 4.33, "optB88-vdW": 4.33, "BEEF-vdW": 4.33}, "one_density_is_within_0.05_eV_of_the_lowest_in_every_method": true, "energy_of_each_added_molecule_eV": {"from 3.46 to 4.33 per nm²": {"rev-vdW-DF2": -1.9, "r²SCAN+rVV10": -2.2, "optB88-vdW": -2.0, "BEEF-vdW": -1.5}}, "note": "An added molecule's energy is a small difference between two layers, which magnifies their errors several times."}, "structure_of_one_layer": {"molecules_per_nm²": 4.33, "cell_Å": [[-2.857, 4.041, 0.0], [-2.857, -4.041, 0.0], [0.0, 0.0, 30.0]], "atoms_Å": ["Ni -2.86 2.02 1.00 held", "Al -4.29 0.00 1.00 held", "Ni 0.00 0.00 3.02 held", "Al -1.43 -2.02 3.02 held", "Ni -2.85 -1.97 5.09", "Al -1.43 0.04 5.01", "Ni -2.78 0.08 7.04", "Al -1.43 2.18 7.08", "Ni -2.86 -2.02 1.00 held", "Al -1.43 0.00 1.00 held", "Ni -2.86 0.00 3.02 held", "Al -1.43 2.02 3.02 held", "Ni -2.86 2.07 5.09", "Al -4.29 0.04 5.05", "Ni -0.07 0.07 7.04", "Al -1.43 -2.14 7.15", "C -7.15 -0.66 8.36", "C -7.12 0.65 8.63", "C -7.10 1.39 9.96", "C -8.40 1.20 10.75", "C -8.43 2.04 12.03", "C -9.76 1.92 12.77", "H -6.93 2.48 9.80", "H -6.23 1.02 10.54", "H -9.25 1.48 10.10", "H -8.52 0.13 10.99", "H -7.60 1.74 12.69", "H -8.25 3.10 11.76", "H -9.97 0.88 13.05", "H -10.59 2.28 12.15", "H -9.76 2.52 13.70"]}, "run_times": ["rev-vdW-DF2 relaxation of a molecule in VASP, with the learned potential PET-MAD-S choosing the steps (16 atoms): 193 s on 32 vCPUs (AMD EPYC).", "single points of a molecule in VASP, in rev-vdW-DF2, optB88-vdW, BEEF-vdW (16 atoms): 269 s on 32 vCPUs (AMD EPYC).", "single points of a molecule in VASP, in r²SCAN+rVV10 (16 atoms): 218 s on 32 vCPUs (AMD EPYC).", "rev-vdW-DF2 relaxation of a molecule in VASP, with the learned potential PET-MAD-S choosing the steps (2 atoms): 160 s on 8 vCPUs (AMD EPYC).", "single points of a molecule in VASP, in rev-vdW-DF2, optB88-vdW, BEEF-vdW (2 atoms): 206 s on 8 vCPUs (AMD EPYC).", "single points of a molecule in VASP, in r²SCAN+rVV10 (2 atoms): 183 s on 8 vCPUs (AMD EPYC).", "search over packings with the learned potential PET-MAD-S and D3 (31 atoms): 122 s on 16 vCPUs (AMD EPYC).", "rev-vdW-DF2 relaxation in VASP, with the learned potential PET-MAD-S choosing the steps, 9 runs (16 to 40 atoms): 306 to 1,297 s each on 16 vCPUs (AMD EPYC).", "single points in VASP, in rev-vdW-DF2, optB88-vdW, BEEF-vdW, 4 runs (16 to 40 atoms): 646 to 2,583 s each on 16 vCPUs (AMD EPYC).", "single points in VASP, in r²SCAN+rVV10, 4 runs (16 to 70 atoms): 1,523 to 5,790 s each on 32 vCPUs (AMD EPYC, Intel Xeon).", "single points in VASP, in rev-vdW-DF2, with spin (31 atoms): 416 s on 16 vCPUs (AMD EPYC).", "search over packings with the learned potential PET-MAD-S and D3 (70 atoms): 384 s on 32 vCPUs (AMD EPYC).", "rev-vdW-DF2 relaxation in VASP, with the learned potential PET-MAD-S choosing the steps, 3 runs (70 atoms): 1,335 to 2,662 s each on 32 vCPUs (AMD EPYC).", "single points in VASP, in rev-vdW-DF2, optB88-vdW, BEEF-vdW, 2 runs (70 atoms): 1,777 to 2,107 s each on 32 vCPUs (AMD EPYC, Intel Xeon).", "single points in VASP, in rev-vdW-DF2, with spin (70 atoms): 630 s on 32 vCPUs (Intel Xeon)."]}